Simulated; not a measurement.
{"formula": "EuB12H12", "space_group": "P31c", "property": "effective masses", "method": {"name": "r²SCAN without spin–orbit coupling or phonons, as the bare bands' conductivity masses, averaged over each edge's carriers at 300 K", "program": "The DFT code and BoltzTraP2 26.3.1"}, "notes": ["A carrier's mass is the harmonic mean over directions.", "The distance to the next band is the least at one k-point, among the states within 0.1 eV of the edge.", "A density-of-states mass is that of one band with both spins which would hold as many carriers.", "Spin–orbit coupling on its heavy atoms can change the masses markedly.", "Spin–orbit coupling splits a degenerate valence top, and can make the holes' density-of-states mass lighter.", "The moments are held in their order, which a real crystal may have lost at 300 K. Another order, even of nearly the same energy, can halve or double a heavy mass.", "Values are capped at 50 mₑ. A heavier mass is only rough, and the interpolation's noise can make it far too light.", "r²SCAN puts europium's filled 4f states too high, so the holes here may be theirs where a real crystal's aren't.", "The remaining notes are on the crystal's structure and ground state.", "r²SCAN can make the volume of a compound of divalent Eu 5% too small.", "r²SCAN puts europium's filled 4f states too high, so the real gap may be much wider than r²SCAN's.", "r²SCAN can choose the wrong magnetic order, or give one to a crystal that really has none."], "caution": "Some of these results are doubtful; see the notes after them.", "values": {"electron_mass_mₑ": 4.6, "electron_masses_by_direction_mₑ": {"in the ab plane": 4.0, "along c": 6.2}, "electron_density_of_states_mass_mₑ": 7.0, "effective_density_of_conduction_states_at_300_K_per_cm3": 4.6e+20, "conduction_bottom_at": "M", "distance_to_the_next_conduction_band_of_its_spin_eV": 0.0, "distance_to_the_conduction_bottom_of_the_other_spin_eV": 0.26, "hole_mass_mₑ": "over 50", "hole_masses_by_direction_mₑ": {"in the ab plane": "over 50", "along c": "over 50"}, "hole_density_of_states_mass_mₑ": "over 50", "valence_top_at": "Γ", "distance_to_the_next_valence_band_of_its_spin_eV": 0.0, "distance_to_the_valence_top_of_the_other_spin_eV": "over 3"}, "structure": {"cell": {"a": 6.984, "c": 11.364}, "sites": [["Eu", "2b", "1/3", "2/3", -0.0022], ["B", "6c", 0.07, 0.4718, 0.3413], ["B", "6c", 0.1364, 0.7345, 0.3978], ["B", "6c", 0.1706, 0.5447, 0.4868], ["B", "6c", 0.2126, 0.7097, 0.2519], ["H", "6c", -0.0016, 0.7826, 0.4196], ["H", "6c", 0.0585, 0.4575, 0.5715], ["H", "6c", 0.1163, 0.4503, 0.8177], ["H", "6c", 0.1265, 0.7415, 0.1686]], "relaxed_in": "r²SCAN", "starting_structure": "a guess, made by putting other elements into another crystal's structure, and relaxing or resizing it with learned potentials"}, "ground_state": {"method": "r²SCAN", "program": "dft", "energy_above_hull_meV_per_atom": 0, "magnetic_order": "ferromagnetic", "kind_of_order_is_decided_in_this_method": false}, "notes_on_the_results": {"notes": ["The valence band comes within 0.02 eV of its top at M too.", "Holes, whose edge lies at Γ: 1700 mₑ in the ab plane and 760 along c, with a harmonic mean of 1200. Their band comes within 0.02 eV of that edge at M, where the gap counts as direct. Their density-of-states mass, that of one band with both spins which would hold as many carriers as all their valleys do, is 55 mₑ. Two bands of one spin meet at the edge, to within 5 meV. The other spin's edge lies about 3.62 eV lower.", "The gap of these bands, 2.48 eV, is well under HSE06's, 4.66, so their edges may be other states than the real ones, or have other shapes.", "The remaining notes are on the crystal's structure and ground state.", "The magnetic order is undecided, since the lowest states are too close to rank with confidence.", "The gap depends on the order: in r²SCAN and on the same k-points, another state, with opposed spins and no net moment, has a gap that is 0.07 eV wider."], "on_the_method": {"known_error": "We have no test on magnets or on bands as narrow as its electrons' and holes', whose masses depend strongly on the functional, and whose real carriers often hop as small polarons."}}, "run_times": {"this_property": ["r²SCAN single point with band energies, 7 runs (50 atoms, 81 k-points, spin-polarised): from 12 s (bands at 2 k-points) to 3.2 min (bands at 320 k-points) on 16 vCPUs, summing to 7.7 min.", "BoltzTraP2, band interpolation and Boltzmann transport (50 atoms, 22 bands, 310 irreducible k-points): 16 s on 4 vCPUs (AMD EPYC).", "Together these used 2.1 vCPU-hours."]}}